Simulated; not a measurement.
{"property": "how strain changes a point defect's energies", "host": "anatase TiO2", "formula": "TiO2", "defect": "an interstitial H", "symbol": "H_i", "method": "Plane-wave PAW DFT, in a supercell of 162 sites with one k-point away from Γ, Gaussian smearing of 0.01 eV and no symmetry, at 0 K and without vibrations, dispersion or spin–orbit coupling. Each charge starts from its own lowest site, structure and spin, which a search of many sites, rebonded shapes and random moves had found in r²SCAN and HSE06, without strain and with an older build. HSE06 relaxed the atoms to 0.005 eV/Å without strain, and to 0.01 at each strain of the series. DD-r²SCAN and r²SCAN each moved the atoms again, without strain. Each method has its own lattice and elastic constants, and its cutoff's middle is 510 eV in HSE06, 570 eV in DD-r²SCAN and 570 eV in r²SCAN. DD-r²SCAN is a dielectric-dependent global hybrid on r²SCAN, whose 16.6% of exact exchange is the inverse of r²SCAN's optical permittivity. Each relaxed cell was searched for lower electronic states. A strained one starts from the unstrained structure and magnetic order, so another form may come lower under strain. Dipoles come from the stress less the perfect supercell's, averaged over the defect's own symmetry. Charged formation energies have Kumagai and Oba's correction, with r²SCAN's static permittivity and its slope in the strain. Their dipoles take the band edge's own slope, in place of the program's estimated offset.", "known_error": "Against measurements, and as a share of their mean size, HSE06 missed the volumes of 12 dopants in Si, Ge, GaAs and diamond by 20% on average, the pressure shifts of 16 levels in Si, Ge, GaAs and InP by 19%, and the traceless dipoles of 6 defects in Si and diamond by 26%, with every clear sign right. Most of those levels' shifts are largely the band's own. No other host was checked, and so no oxide or nitride.", "definitions": "Strain and stress are positive in tension. The conventional cell's a lies along x and its b in the plane of x and y, and tensors are listed as xx, yy, zz, yz, xz and xy. The elastic dipole is minus the formation energy's slope in the strain, with the atoms' chemical potentials fixed. The relaxation volume is that energy's slope in the pressure, where 1 Å³ is 6.24 meV/GPa. It's the crystal's change of volume at a fixed number of sites. An atom's listed neighbours are only its nearest, and may leave out bonds that are over about a tenth longer. A charged defect's values depend on where its electrons go, and have the Fermi level tied to the valence band's top unless they name the conduction band. Where a strain splits either edge, dipoles and slopes take its mean, while the series takes the highest valence state and the lowest conduction one. Under biaxial strain the crystal is a film on the named plane with a free face, and under uniaxial stress a bar along the named direction with free sides, both by linear elasticity. Slopes are for the printed orientation under each equivalent plane or direction. The series takes at each sign the one that lowers the energy most, as if the defect could turn. The values hold only for the printed form and its copies under the host's symmetry. Any form on an unlike site or along an unlike bond wasn't strained, though it can lie close in energy and have slopes of the other sign.", "notes": ["This host's static permittivity grows quickly under tension, and its inverse is extrapolated linearly, so charged states' values there are less sure."], "host_crystal": {"space_group": "I4_1/amd", "a_b_c_Å": {"HSE06": [3.759, 3.759, 9.586], "DD-r²SCAN": [3.758, 3.758, 9.541], "r²SCAN": [3.777, 3.777, 9.581]}, "volume_per_atom_Å3": {"HSE06": 11.29, "DD-r²SCAN": 11.23, "r²SCAN": 11.39}, "bulk_modulus_GPa": {"HSE06": 201, "DD-r²SCAN": 204, "r²SCAN": 189}, "elastic_constants_in_HSE06_GPa": {"C11": 371, "C12": 164, "C13": 159, "C33": 227, "C44": 53, "C66": 67}, "band_gap_eV": {"HSE06": 3.71, "DD-r²SCAN": 4.0, "r²SCAN": 2.52}, "gap_under_pressure_meV_per_GPa": {"HSE06": -1.3, "DD-r²SCAN": -1.5, "r²SCAN": -3.4}, "dipole_to_add_per_unit_charge_for_the_conduction_band_in_HSE06_eV": [3.4, 3.4, -2.6, 0.0, 0.0, 0.0]}, "states": [{"charge": 1, "net_spin_μB": 0, "structure_in_HSE06": {"point_group_within_0.1_Å": "m", "in_words": "One H lies between the sites, with 1 O at 0.97 Å. The host's other largest moves are O by 0.32 Å.", "nearest_atoms_Å": ["H 0.00 0.00 0.00", "O 0.00 -0.96 -0.13"]}, "Bader_charges_and_volumes_in_HSE06": "H +0.63 e and 1.7 Å³; the perfect host's O -1.23 e and 13.6 Å³; the perfect host's Ti +2.45 e and 6.8 Å³", "elastic_dipole_eV": {"HSE06": [4.9, 2.7, 3.4, 0.5, 0.0, 0.0], "DD-r²SCAN": [4.9, 2.6, 3.3, 0.5, 0.0, 0.0], "r²SCAN": [4.7, 2.5, 3.2, 0.5, 0.0, 0.0]}, "relaxation_volume_Å3": {"HSE06": 2.8, "DD-r²SCAN": 2.7, "r²SCAN": 2.8}, "relaxation_volume_with_the_Fermi_level_at_the_conduction_band_Å3": {"HSE06": 2.6, "DD-r²SCAN": 2.5, "r²SCAN": 2.3}, "slopes_of_the_formation_energy": {"meV_per_%_of_biaxial_strain": {"(0 0 1)": {"HSE06": -29, "DD-r²SCAN": -29, "r²SCAN": -24}}, "meV_per_%_of_strain_under_uniaxial_stress": {"[1 0 0]": {"HSE06": -25, "DD-r²SCAN": -25, "r²SCAN": -23}, "[0 1 0]": {"HSE06": 2, "DD-r²SCAN": 2, "r²SCAN": 3}}}}], "agreement_of_the_methods": "Each of the defect's volumes and slopes has 3 methods. Of the 4 that aren't close to zero, they agree on every sign, and their range is a median 11% of the largest size.", "series_in_HSE06": {"hydrostatic_pressure": {"volume_change_%": [-1.5, 0.0, 1.5], "pressure_GPa": [3.09, 0.0, -2.93], "band_gap_eV": [3.703, 3.708, 3.711], "charge_+1": {"change_in_formation_energy_meV": [53, 0, -54], "the_same_at_the_conduction_band_meV": [48, 0, -51], "mean_distance_from_H_to_its_1_nearest_O_Å": [0.971, 0.971, 0.971]}}, "biaxial_strain_on_(0 0 1)": {"strain_%": [-2.0, -1.0, 0.0, 1.0, 2.0], "stress_GPa": [-6.25, -3.12, 0.0, 3.17, 6.36], "volume_change_per_unit_strain": 0.6, "band_gap_eV": [3.934, 3.819, 3.708, 3.61, 3.522], "rise_of_the_valence_top_beyond_its_mean_slope_meV": [-16, -7, 0, -5, -17], "charge_+1": {"change_in_formation_energy_meV": [22, 19, 0, -36, -84], "the_same_at_the_conduction_band_meV": [249, 130, 0, -134, -270], "mean_distance_from_H_to_its_1_nearest_O_Å": [0.973, 0.971, 0.971, 0.971, 0.97]}}, "uniaxial_stress_along_[1 0 0]_unless_another_is_named": {"strain_%": [-1.0, 0.0, 1.0], "stress_GPa": [-2.52, 0.0, 2.47], "volume_change_per_unit_strain": 0.24, "band_gap_eV": [3.755, 3.708, 3.671], "rise_of_the_valence_top_beyond_its_mean_slope_meV": [-5, 0, -3], "charge_+1": {"direction": ["[0 1 0]", null, "[1 0 0]"], "change_in_formation_energy_meV": [-5, 0, -28], "the_same_at_the_conduction_band_meV": [42, 0, -65], "mean_distance_from_H_to_its_1_nearest_O_Å": [0.971, 0.971, 0.971]}}}, "run_times": ["HSE06 relaxation and search for lower states of the perfect supercell, in the DFT code (162 atoms): 39 s on one H200.", "HSE06 relaxation and search for lower states, in the DFT code (163 atoms): 37 s on one H200.", "HSE06 relaxations and searches for lower states under strain of the perfect supercell, in the DFT code, 3 runs (162 atoms): 61 to 113 s each on one H200.", "HSE06 relaxations and searches for lower states under strain of the perfect supercell, in the DFT code (162 atoms): 71 s on one H100.", "HSE06 relaxations and searches for lower states under strain, in the DFT code (163 atoms): 269 s on one H100.", "DD-r²SCAN relaxation and search for lower states of the perfect supercell, in the DFT code (162 atoms): 51 s on one H200.", "DD-r²SCAN relaxation and search for lower states, in the DFT code (163 atoms): 55 s on one H200.", "r²SCAN relaxation and search for lower states of the perfect supercell, in the DFT code (162 atoms): 199 s on 8 vCPUs (AMD EPYC).", "r²SCAN relaxation and search for lower states, in the DFT code (163 atoms): 204 s on 8 vCPUs (AMD EPYC)."]}